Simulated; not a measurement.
{"formula": "Fr2PSe5", "space_group": "P-1", "property": "orbital make-up of the electronic states", "method": {"name": "r²SCAN+rVV10, with Löwdin's projections of the states", "program": "our DFT code", "known_error": "In our tests on 61 crystals, our DFT code and VASP agreed within 0.05 eV on a centre and 1 point on a share nine times in ten, but another choice of orbitals often changes a share by 10 to 60% of itself, and typically moves a centre by 0.1 eV, or by 0.3 for an early metal's d and 0.7 for a metal's p."}, "notes": ["Our DFT code projects the states on free atoms' orbitals, made orthogonal by Löwdin's method, and our own script averages over energy, so counts and shares are approximate.", "A shell's centre is the mean energy of the middle 80% of its filled states, over all its element's atoms, and its marks are the means around their 10% and 90% points. Its count includes its share of the bonds, so a formally empty shell has one too.", "Energies are from the valence-band top, and states are counted down to −17 eV. A shell may have gaps between its marks, so its centre is a mean and needn't be a level. Weight in a distant band can pull a mark far out, and the centre too.", "The shares of the highest filled and the lowest empty state are means over any states that are degenerate with them. Those within 0.3 eV can differ, since a flatter band nearby can outweigh that state.", "The rest of the states lies in shells that aren't named, such as most elements' outer s, or in no orbital, as between the atoms. Most metals' empty p shells aren't projected on, so their neighbours' counts and shares take in part of that weight.", "These states are calculated without spin–orbit coupling, which would split Se 4p.", "The remaining notes are on the crystal's structure and ground state.", "Nearly all the compounds of Fr from which the hull is built are copies of like elements' compounds, so a missing competing phase is likelier than usual.", "The gap in r²SCAN+rVV10 is typically 20 to 30% too narrow, by our tests."], "structure": {"cell": {"a": 7.455, "b": 7.523, "c": 10.248, "alpha": 85.6, "beta": 88.67, "gamma": 86.79}, "sites": [["Fr", "2i", 0.1905, 0.3537, 0.3567], ["Fr", "2i", 0.2141, 0.776, 0.9664], ["P", "2i", 0.2566, 0.2851, 0.7767], ["Se", "2i", 0.0254, 0.1625, 0.7045], ["Se", "2i", 0.2775, 0.2725, 0.9905], ["Se", "2i", 0.3129, 0.5364, 0.6706], ["Se", "2i", 0.4025, 0.8922, 0.4602], ["Se", "2i", 0.4879, 0.9068, 0.2415]], "relaxed_in": "r²SCAN+rVV10", "starting_structure": "a guess, made by putting other elements into another crystal's structure, with its cell estimated from like compounds, by learned potentials and a fit to DFT's volumes"}, "values": {"filled_shells": {"P 3p": {"electrons_per_atom": 3.0, "centre_eV": null, "lower_mark_eV": null, "upper_mark_eV": -3.3}, "Se 4p": {"electrons_per_atom": 4.5, "centre_eV": -2.07, "lower_mark_eV": -5.9, "upper_mark_eV": -0.3}}, "shares_within_0.3_eV_of_the_valence_band_top_percent": {"Se 4p": 96, "P 3p": 1, "the rest": 3}, "shares_within_0.3_eV_of_the_conduction_band_bottom_percent": {"Se 4p": 81, "P 3p": 2, "the rest": 17}, "shares_of_the_highest_filled_state_percent": {"Se 4p": 94, "P 3p": 2, "the rest": 4}, "shares_of_the_lowest_empty_state_percent": {"Se 4p": 77, "P 3p": 1, "the rest": 22}}, "ground_state": {"method": "r²SCAN+rVV10", "program": "our DFT code", "energy_above_hull_meV_per_atom": 1, "magnetic_order": "none"}, "notes_on_the_results": {"notes": ["Part of P 3p lies far down, among the s bands, which pull its lower mark down to −12.4 eV, and can pull its centre too, which comes out at −6.22 eV, so neither is given as a value."]}, "run_times": {"this_property": ["Our DFT code, r²SCAN+rVV10 single point with density of states (16 atoms, 48 k-points, 384-point k-mesh for the density of states): 3.3 min on 16 vCPUs (Intel Xeon)."]}}